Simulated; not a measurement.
{"series": "Adsorption of NO on H-ended Si", "what_changes": "the face", "about": "These values are gathered from the members' own records, and the series may have further members that aren't given here. A pair of members is compared in the methods that have both. The methods disagree on it if two put it in opposite orders, each by more than any stated margin, and it's otherwise too close to tell if one is within that margin. Signs are counted likewise. A percentage is null where the mean size is within the margin. Agreement between methods doesn't show that they're right.", "quantities": [{"quantity": "adsorption energy, in eV", "methods_and_checks": ["Plane-wave PAW DFT, with one adsorbate in a periodic slab's cell. A learned potential proposed the poses, r²SCAN+rVV10 relaxed the best, and the other functionals took its lowest structure, which they relaxed again on metals and left as it was elsewhere, so another form may be lower in them. Each value is for the lowest structure found in which the adsorbate stays whole, counted from the clean slab and the free adsorbate, and is negative for binding. A member that reacted in every start, or in effect in its lowest structure, is missing. Reactions weren't searched for and no barrier was calculated, so a member with no remark on a lower product may be only metastable too. Members can also differ in their cell, as each one's coverage shows, and unlike surfaces in their slab's thickness and in how fully they're ended."], "members": [{"member": "Si(100)-(2×1), with one H on each dimer atom", "note": "0.8 per nm²; no bond to the surface; the search also met a lower product of a reaction, at -1.43 eV in r²SCAN+rVV10; its class is unchecked against measurements", "r²SCAN+rVV10": -0.2, "rev-vdW-DF2": -0.2, "RPBE-D3": -0.14, "HSE06-D3": -0.14, "ωB97M-V": -0.15}, {"member": "Si(110), with one H on each top Si atom", "note": "0.8 per nm²; no bond to the surface; the search also met a lower product of a reaction, at -0.81 eV in r²SCAN+rVV10; its class is unchecked against measurements", "r²SCAN+rVV10": -0.12, "rev-vdW-DF2": -0.12, "RPBE-D3": -0.11, "HSE06-D3": -0.11, "ωB97M-V": -0.11}, {"member": "Si(111), with one H on each top Si atom", "note": "0.9 per nm²; no bond to the surface; the search also met a lower product of a reaction, at -0.45 eV in r²SCAN+rVV10; its class is unchecked against measurements", "r²SCAN+rVV10": -0.09, "rev-vdW-DF2": -0.1, "RPBE-D3": -0.09, "HSE06-D3": -0.1, "ωB97M-V": -0.09}], "agreement": {"margin": 0.05, "all methods": {"on_each_member's_sign": {"agree": 3, "disagree": 0}, "on_each_pair's_order": {"agree": 0, "disagree": 0, "too_close_to_tell": 3}}, "rev-vdW-DF2 against r²SCAN+rVV10": {"on_each_member's_sign": {"agree": 3, "disagree": 0}, "on_each_pair's_order": {"agree": 2, "disagree": 0, "too_close_to_tell": 1}, "mean_difference": -0.00333, "mean_absolute_difference_as_percent_of_the_mean_size": 2.4, "mean_absolute_difference_in_changes_between_members_as_percent_of_their_mean_size": 9.1}, "RPBE-D3 against r²SCAN+rVV10": {"on_each_member's_sign": {"agree": 3, "disagree": 0}, "on_each_pair's_order": {"agree": 0, "disagree": 0, "too_close_to_tell": 3}, "mean_difference": 0.0233, "mean_absolute_difference_as_percent_of_the_mean_size": 17.1, "mean_absolute_difference_in_changes_between_members_as_percent_of_their_mean_size": 54.5}, "HSE06-D3 against r²SCAN+rVV10": {"on_each_member's_sign": {"agree": 3, "disagree": 0}, "on_each_pair's_order": {"agree": 0, "disagree": 0, "too_close_to_tell": 3}, "mean_difference": 0.02, "mean_absolute_difference_as_percent_of_the_mean_size": 19.5, "mean_absolute_difference_in_changes_between_members_as_percent_of_their_mean_size": 63.6}, "ωB97M-V against r²SCAN+rVV10": {"on_each_member's_sign": {"agree": 3, "disagree": 0}, "on_each_pair's_order": {"agree": 1, "disagree": 0, "too_close_to_tell": 2}, "mean_difference": 0.02, "mean_absolute_difference_as_percent_of_the_mean_size": 14.6, "mean_absolute_difference_in_changes_between_members_as_percent_of_their_mean_size": 45.5}}}]}